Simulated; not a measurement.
{"formula": "MnNiAl12", "space_group": "Amm2", "property": "Bader charges", "method": {"name": "r²SCAN, with Bader's analysis of an all-electron density by linearised augmented plane waves (LAPW), on the structure that was relaxed by PAW", "program": "The DFT code, after a first analysis in the DFT code", "known_error": "LAPW is used since a transition metal here has several Al neighbours, and the boundary between them is sensitive to the density near Al. We give no figure for LAPW's own error, and these values are for one functional, one volume and one k-mesh, and for its default basis. The DFT code warns that the density near some atoms is so flat that even a small error or strain could create a maximum there, and change an atom's charge by over 1 e."}, "notes": ["Sites are numbered by element in the order of the structure's list, and are given only where an element's atoms differ by 0.05 e or more.", "A Bader charge is not an oxidation state: in a salt it's usually smaller, and in an alloy it also counts how the atoms share the space.", "Our own script averages the atoms' charges, and gives any maximum of the density on a bond between two like atoms of a non-metal or metalloid to those atoms.", "Electrons between the atoms, as in an electride, count as an atom's unless the density has a maximum there.", "The remaining notes are on the crystal's structure and ground state.", "r²SCAN can give a metal moments that are too large, or that the real one lacks, and can choose the wrong order."], "structure": {"cell": {"a": 8.714, "b": 7.445, "c": 6.473}, "sites": [["Mn", "2a", 0, 0, 0], ["Ni", "2b", 0.5, 0, 0.0672], ["Al", "4c", 0.1508, 0, 0.6803], ["Al", "4c", 0.3481, 0, 0.3875], ["Al", "4d", 0, 0.18, 0.3304], ["Al", "4e", 0.5, 0.1826, 0.7387], ["Al", "8f", 0.2511, 0.1789, 0.0305]], "relaxed_in": "r²SCAN", "starting_structure": "a guess, made by putting other elements into another crystal's structure, and relaxing or resizing it with learned potentials"}, "values": {"mean_charges_e": {"Mn": -4.01, "Ni": -3.96, "Al": 0.66}, "charges_of_unlike_sites_e": {"Al1": 0.5, "Al2": 0.48, "Al3": 0.88, "Al4": 0.86, "Al5": 0.63}, "mean_basin_volumes_Å3": {"Mn": 29.2, "Ni": 28.2, "Al": 12.7}}, "ground_state": {"method": "r²SCAN", "program": "dft", "energy_above_hull_meV_per_atom": 44, "magnetic_order": "antiferromagnetic"}, "notes_on_the_results": {"notes": ["No other run in this record confirms LAPW's figures.", "The LAPW run was spin-polarised, and its cell of 28 atoms ended with an absolute magnetisation of 5.03 μB, for the first analysis's 4.97."]}, "run_times": {"this_property": ["r²SCAN single point with Bader charges (28 atoms, 240 k-points, spin-polarised): 2.3 min on 16 vCPUs (AMD EPYC).", "r²SCAN all-electron LAPW single point with Bader charges (28 atoms, 240 k-points, spin-polarised): 11 min on 16 vCPUs (Intel Xeon).", "Together these used 3.5 vCPU-hours."]}}